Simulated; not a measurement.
{"material": "amorphous As₃₉Ga₉Se₃₀.₂Te₂₁.₈", "family": "chalcogenide glasses", "design": {"Ge": 0, "As": 39, "Sb": 0, "Si": 0, "Ga": 9, "chalcogens": {"Se": 58, "Te": 42}}, "nominal_atomic_percent": {"As": 39, "Ga": 9, "Se": 30.16, "Te": 21.84}, "method": "One small cell of this glass, which a learned potential quenched from the melt. r²SCAN-D3 in the DFT code relaxed the atoms without spin, in a cell whose volume the potential had set, and HSE06 was run on the result. A gap lies between a cell's highest filled and lowest empty levels at Γ. The gap without tail states leaves about four orbitals per hundred atoms out of each band. The formation energy is from the elements' crystals, with no correction. The quench is many orders of magnitude faster than any real melt's, and the glass has no hydrogen or pores, so a deposited film may be denser or lighter. This composition may crystallise or unmix when it is really melted. In tests r²SCAN-D3 lowered the potential's resting cells by 20 to 75 meV/atom, so the potential's structures are approximate.", "check_against_measurements": "None of these values has been checked against measurements.", "atoms_in_the_cell": {"As": 31, "Ga": 7, "Se": 24, "Te": 17}, "shows_crystalline_order": false, "formation_energy_ev_per_atom": -0.077, "r2scan_gap_ev": 0.315, "r2scan_gap_without_tail_states_ev": 1.473, "hse06_gap_ev": 0.431, "hse06_gap_without_tail_states_ev": 1.884, "relaxation": {"converged": true, "steps": 11, "energy_change_ev": -1.674, "largest_force_left_ev_per_angstrom": 0.054}, "structure_from_the_learned_potential": {"cubic_cell_side_angstrom": 13.36, "positions_angstrom": {"As": [[12.075, 10.497, 7.445], [0.19, 3.043, 4.605], [5.959, 10.33, 1.958], [6.359, 12.767, 2.194], [8.797, 9.995, 0.113], [7.036, 9.021, 7.54], [9.263, 7.889, 7.539], [0.127, 0.87, 7.66], [9.677, 6.686, 3.862], [2.011, 6.152, 5.829], [11.573, 11.804, 1.486], [6.34, 3.92, 5.158], [11.183, 0.86, 6.535], [1.121, 9.921, 10.992], [1.764, 3.686, 1.55], [5.841, 2.711, 1.203], [10.435, 9.478, 9.074], [8.459, 5.341, 2.192], [12.992, 2.499, 2.193], [0.002, 5.505, 4.491], [8.362, 8.779, 3.676], [3.99, 1.768, 11.536], [1.31, 5.988, 2.443], [10.003, 2.58, 0.334], [0.597, 12.046, 0.757], [0.62, 7.906, 9.584], [6.891, 2.004, 6.726], [1.825, 10.061, 1.652], [6.472, 8.198, 5.218], [8.665, 6.244, 9.344], [6.309, 6.327, 13.184]], "Ga": [[11.717, 9.946, 3.152], [8.615, 2.844, 9.964], [0.077, 2.654, 11.66], [7.371, 12.718, 11.23], [6.443, 12.084, 5.553], [0.407, 12.437, 4.43], [4.743, 9.583, 11.927]], "Se": [[11.488, 13.179, 4.419], [5.013, 4.297, 12.971], [7.768, 11.282, 7.42], [5.068, 0.558, 6.293], [4.029, 10.976, 0.506], [0.506, 9.997, 4.249], [11.638, 7.692, 10.14], [9.668, 4.328, 8.328], [11.434, 3.125, 5.723], [1.512, 0.057, 2.49], [3.312, 10.034, 10.042], [1.712, 13.073, 6.318], [10.066, 9.876, 4.932], [6.303, 6.424, 2.269], [11.397, 4.206, 1.577], [8.021, 12.812, 3.884], [11.721, 1.281, 12.63], [10.943, 10.816, 12.729], [0.542, 8.926, 7.401], [9.08, 4.031, 12.033], [1.203, 4.473, 12.737], [4.179, 1.138, 0.474], [4.24, 7.347, 12.594], [3.241, 6.494, 3.784]], "Te": [[8.38, 3.186, 3.734], [11.418, 7.548, 2.014], [12.96, 3.859, 9.355], [6.038, 3.122, 9.081], [1.666, 0.589, 11.233], [4.822, 10.185, 4.422], [2.939, 3.791, 6.58], [2.305, 4.422, 9.216], [8.1, 13.338, 0.309], [6.122, 5.942, 8.638], [4.494, 2.964, 3.527], [0.988, 8.38, 13.189], [7.328, 9.989, 11.191], [5.105, 13.235, 10.1], [9.269, 0.365, 9.729], [9.452, 7.451, 13.233], [12.826, 12.253, 9.292]]}}, "structure_relaxed_by_dft": {"cubic_cell_side_angstrom": 13.36, "positions_angstrom": {"As": [[12.074, 10.333, 7.506], [0.389, 3.155, 4.296], [5.937, 10.855, 2.077], [6.363, 13.234, 2.556], [8.898, 9.886, 0.21], [7.063, 8.685, 7.486], [9.334, 7.598, 7.435], [0.08, 0.663, 7.778], [9.693, 6.671, 3.908], [2.161, 6.276, 5.61], [11.533, 12.053, 1.393], [6.283, 3.939, 5.088], [11.33, 1.016, 6.429], [1.065, 10.012, 11.209], [1.838, 3.821, 1.217], [5.705, 2.882, 1.24], [10.435, 9.212, 9.005], [8.633, 5.234, 2.205], [13.102, 2.646, 1.96], [0.098, 5.587, 4.32], [8.358, 8.719, 3.616], [3.909, 1.825, 11.46], [1.33, 6.071, 2.226], [10.146, 2.491, 0.228], [0.65, 11.988, 0.865], [0.719, 7.999, 9.765], [6.914, 1.981, 6.597], [1.716, 9.996, 1.892], [6.493, 8.121, 5.142], [8.763, 6.109, 9.374], [6.254, 6.371, 13.238]], "Ga": [[11.414, 10.16, 3.023], [8.648, 2.723, 10.116], [0.117, 2.752, 11.261], [7.219, 12.668, 11.49], [6.524, 12.005, 5.746], [0.467, 12.297, 4.487], [4.726, 9.628, 12.294]], "Se": [[11.582, 13.085, 4.472], [4.865, 4.425, 12.992], [7.483, 11.041, 7.718], [5.094, 0.513, 6.212], [4.214, 11.335, 0.522], [0.313, 9.79, 3.944], [11.769, 7.47, 10.007], [9.745, 4.123, 8.479], [11.665, 3.196, 5.491], [1.666, 13.228, 2.644], [3.31, 10.067, 10.382], [1.61, 12.769, 6.506], [10.002, 9.857, 4.958], [6.469, 6.304, 2.282], [11.475, 4.285, 1.272], [8.117, 12.553, 4.034], [11.677, 1.406, 12.108], [10.895, 10.922, 12.67], [0.687, 9.005, 7.605], [8.655, 3.836, 12.232], [1.132, 4.581, 12.416], [4.033, 1.325, 0.462], [4.165, 7.536, 13.258], [3.246, 6.729, 3.497]], "Te": [[8.389, 3.134, 3.812], [11.351, 7.601, 2.0], [13.081, 4.151, 9.055], [6.101, 3.001, 9.008], [1.666, 0.618, 10.957], [4.89, 10.196, 4.568], [3.001, 3.919, 6.458], [2.451, 4.719, 9.055], [8.068, 13.213, 0.536], [6.177, 5.755, 8.675], [4.319, 3.04, 3.561], [0.848, 8.319, 0.004], [7.311, 9.901, 11.38], [5.076, 13.195, 10.15], [8.981, 0.191, 9.726], [9.657, 7.366, 13.184], [12.303, 12.176, 9.377]]}}, "run_times": ["a learned potential's quench at 0.5 K/ps in LAMMPS, 4 melts to a run, 4 runs (399 to 401 atoms): 5,519 to 5,617 s each on 4 vCPUs (Intel Xeon).", "a learned potential's quench of 6 small cells in LAMMPS (79 atoms): 195 s on 4 vCPUs (AMD EPYC).", "r²SCAN-D3 relaxation, 6 runs (79 to 80 atoms): 218 to 857 s each on 16 vCPUs (Intel Xeon).", "r²SCAN-D3 single point, 6 runs (79 to 80 atoms): 14 to 30 s each on 16 vCPUs (Intel Xeon).", "HSE06 single point, 6 runs (79 to 80 atoms): 36 to 99 s each on 16 vCPUs (AMD EPYC, Intel Xeon)."]}